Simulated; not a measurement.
{"subject": "Diffusion of Al in place of Si, with one Si vacancy, along the (112)[1-10] symmetric tilt boundary of MoSi2 (C11b)", "series": ["Vacancies, alone or with a guest, diffusing along the (112)[1-10] symmetric tilt boundary of MoSi2 (C11b), in which the moving element changes", "Diffusion of Al in place of Si, with one Si vacancy, along grain boundaries of MoSi2 (C11b), in which the boundary changes"], "method": "Plane-wave PAW r²SCAN, at a cutoff of 450 eV, with no spin–orbit coupling, zero-point energy, tunnelling or entropy. The periodic cell has 168 sites and one defect, 9.1 Å from its images. Its size is fixed, as are the atoms at its second boundary, 14.1 Å away. The perfect crystal's cell has 81 sites, and meshes that are about as dense. A learned potential proposed the defect's forms and the hops between them, some of several atoms at once, within about 4.5 Å of the boundary. An optimiser of ours then relaxed on r²SCAN's forces the forms that might be lowest, and the forms and saddles of the lowest routes, aiming at 0.03 eV/Å, on 5 k-points and with a Gaussian smearing of 0.25 eV. Those runs had no spin. It passed by those of the host's hops that the potential, corrected by the case's DFT results, put about 0.3 eV or more under their route's top. Hops in which atoms pass from site to site in a ring round the cell, or that take an antisite about half its width from the rest of the defect, were left out. Each relaxed hop was traced from end to end, in steps that move no atom by more than about 1 Å, so a short one may have no points but its ends and its top. No frequencies were calculated. Each energy is a single point on 24 k-points, with a search for lower electronic states, extrapolated from a smearing of 0.15 eV. There the program solves a few k-points and interpolates to the rest, and the search's trials take a coarser mesh. The other methods are such single points on r²SCAN's deciding structures, on 24 k-points, scaled to their own volume of MoSi2: PBEsol (300 eV, lengths × 0.9978) and RPBE (300 eV, lengths × 1.0101). Lengths, charges and moments are r²SCAN's. A route is a chain of hops that carries Al on without end, at least partly along the named direction, and its migration barrier is its highest point over that defect's lowest form. A guest and its vacancy or extra atom travel together, within about half the cell's width, so routes on which they part are left out. Of the host's atoms only Si was sent from site to site, so forms and routes with antisites weren't sought, though any that turned up count. They could raise or lower the barrier. Each migration barrier counts from the lowest state in its own cell, so where the boundary binds the mover it can have a higher one than the crystal and still carry more.", "known_errors": "In random cases without a gap, a second search, twice as hard and on another potential, changed the easiest direction's value by 0.03 eV on average (2% of the mean value), and by over 0.1 eV in 4 of 32, and the other direction's by 0.02 eV on average (1% of the mean value), and by over 0.1 eV in 3 of 32. In tests, mostly of metals' grain boundaries, a new search in a cell of about twice the area changed the easiest direction's value by 0.15 eV on average (8% of the mean value), and by over 0.1 eV in 7 of 12, and the other direction's by 0.13 eV on average (6% of the mean value), and by over 0.1 eV in 3 of 11. One ordered boundary or interface at 0 K isn't a real one, which is more disordered and has many routes. In MoSi2 and WSi2 a defect's energy can converge slowly with the cell's size. So a weak binding's sign may differ at a lower coverage. For Si sites at this twin the two cells' errors mostly cancel, so the perfect crystal's usual cell is kept. ", "lab_check": "Too few measurements could be compared to pass or fail our migration barriers in conducting compounds. The mean error of r²SCAN was 1.56 eV for 3 loosely measured activation energies of guests in films of TiN (205% of their size, with all of ours too high). Such measurements disagree widely, and a film may have open gaps between its grains.", "clean_boundary": {"method": "r²SCAN", "crystal": "C11b", "disorientation_deg": 60.05, "energy_J_m2": 1.623, "excess_volume_A": 0.39, "work_of_separation_J_m2": 3.45, "roomiest_hole_radius_A": 2.3, "roomiest_hole_radius_in_the_bulk_A": 1.73, "repeat_in_coincidence_cells": 1, "found_by": "A search of 1,605 trials on interatomic potentials, ranked by the learned PET-MAD, varied the grains' slide, the boundary's number of atoms and its repeat, at the crystal's composition. r²SCAN relaxed the lowest candidates, and this is the lowest of those that ended soundly, or the simplest that ties with it."}, "in_the_perfect_crystal": [{"defect": "Al in place of Si, with one Si vacancy", "searched": {"PET-MAD": {"starts": 42, "forms": 11, "paths": 26}, "r²SCAN": {"forms": 10, "paths": 2, "further_tops_looked_at": 1}}, "forms": [{"form": "A", "Al": {"neighbours_A": {"Si": [2.56, 2.56, 2.64, 2.72, 2.95, 2.95, 3.31, 3.31], "Mo": [2.6, 2.63, 2.7, 2.7, 2.83]}, "next_atom_beyond_those_A": 4.03, "Voronoi_volume_A3": 15.2, "from_the_nearest_Si_site_A": 0.2, "Bader_charge_e": 1.86}, "emptiest_Si_site_before_it_was_emptied": {"neighbours_A": {"Si": [2.58, 2.63, 2.63, 2.63, 2.63, 3.2, 3.2, 3.2, 3.2], "Mo": [2.6, 2.6, 2.6, 2.6, 2.62]}, "next_atom_beyond_those_A": 4.11, "Voronoi_volume_A3": 13.4}, "nearest_atom_to_that_site_now_A": 2.43, "Al_to_that_A": 2.43, "over_the_lowest_form_eV": {"r²SCAN": 0.0}}, {"form": "B", "Al": {"neighbours_A": {"Si": [2.59, 2.61, 2.62, 2.62, 2.62, 3.17, 3.18, 3.18, 3.19], "Mo": [2.63, 2.65, 2.66, 2.66, 2.66]}, "next_atom_beyond_those_A": 4.12, "Voronoi_volume_A3": 13.6, "from_the_nearest_Si_site_A": 0.02, "Bader_charge_e": 1.95}, "emptiest_Si_site_before_it_was_emptied": {"neighbours_A": {"Si": [2.58, 2.63, 2.63, 2.63, 2.63, 3.2, 3.2, 3.2, 3.2], "Mo": [2.6, 2.6, 2.6, 2.6, 2.62]}, "next_atom_beyond_those_A": 4.11, "Voronoi_volume_A3": 13.4}, "nearest_atom_to_that_site_now_A": 2.46, "Al_to_that_A": 6.41, "over_the_lowest_form_eV": {"r²SCAN": 0.04}}, {"form": "C", "Al": {"neighbours_A": {"Si": [2.59, 2.61, 2.61, 2.62, 2.65, 3.15, 3.15, 3.2, 3.2], "Mo": [2.61, 2.64, 2.67, 2.67, 2.68]}, "next_atom_beyond_those_A": 4.12, "Voronoi_volume_A3": 13.6, "from_the_nearest_Si_site_A": 0.04, "Bader_charge_e": 1.95}, "emptiest_Si_site_before_it_was_emptied": {"neighbours_A": {"Si": [2.58, 2.63, 2.63, 2.63, 2.63, 3.2, 3.2, 3.2, 3.2], "Mo": [2.6, 2.6, 2.6, 2.6, 2.62]}, "next_atom_beyond_those_A": 4.11, "Voronoi_volume_A3": 13.4}, "nearest_atom_to_that_site_now_A": 2.45, "Al_to_that_A": 4.48, "over_the_lowest_form_eV": {"r²SCAN": 0.06}}, {"form": "D", "Al": {"neighbours_A": {"Si": [2.57, 2.57, 2.57, 2.63, 2.63, 3.17, 3.17, 3.28], "Mo": [2.64, 2.64, 2.65, 2.68, 2.68]}, "next_atom_beyond_those_A": 4.01, "Voronoi_volume_A3": 13.7, "from_the_nearest_Si_site_A": 0.05, "Bader_charge_e": 1.93}, "emptiest_Si_site_before_it_was_emptied": {"neighbours_A": {"Si": [2.58, 2.63, 2.63, 2.63, 2.63, 3.2, 3.2, 3.2, 3.2], "Mo": [2.6, 2.6, 2.6, 2.6, 2.62]}, "next_atom_beyond_those_A": 4.11, "Voronoi_volume_A3": 13.4}, "nearest_atom_to_that_site_now_A": 2.46, "Al_to_that_A": 3.16, "over_the_lowest_form_eV": {"r²SCAN": 0.18}}], "main_hops": [{"hop": 1, "between_forms": ["A", "A"], "atoms_that_move_A": [["Al", 2.23]], "Al_at_the_top": {"neighbours_A": {"Mo": [2.43, 2.43], "Si": [2.58, 2.58, 2.58, 2.58]}, "next_atom_beyond_those_A": 3.23, "Voronoi_volume_A3": 16.6, "Bader_charge_e": 1.91}, "top_over_its_two_ends_eV": {"r²SCAN": [0.51, 0.51]}, "top_over_the_lowest_form_eV": {"r²SCAN": 0.51}}, {"hop": 2, "between_forms": ["A", "D"], "atoms_that_move_A": [["Si", 2.35]], "Si_at_the_top": {"neighbours_A": {"Mo": [2.36, 2.38], "Si": [2.54, 2.58, 2.65], "Al": [2.61]}, "next_atom_beyond_those_A": 3.1, "Voronoi_volume_A3": 16.5, "Bader_charge_e": -0.12}, "top_over_its_two_ends_eV": {"r²SCAN": [0.6, 0.42]}, "top_over_the_lowest_form_eV": {"r²SCAN": 0.6}}], "lowest_route_in_any_direction": {"hops_in_a_repeat": 10, "repeat_A": 4.53, "highest_hop": 2, "migration_barrier_eV": {"r²SCAN": 0.6, "PBEsol": 0.62, "RPBE": 0.56}}}], "at_the_boundary": [{"defect": "Al in place of Si, with one Si vacancy", "searched": {"PET-MAD": {"starts": 96, "forms": 85, "paths": 287}, "r²SCAN": {"forms": 31, "paths": 18, "further_tops_looked_at": 21}}, "forms": [{"form": "A", "Al": {"height_A": 0.01, "neighbours_A": {"Mo": [2.75, 2.76, 3.06, 3.07, 3.15, 3.17], "Si": [2.8, 2.8, 2.8, 2.8, 3.25, 3.27]}, "next_atom_beyond_those_A": 3.65, "Voronoi_volume_A3": 18.7, "from_the_nearest_Si_site_A": 1.12, "Bader_charge_e": 1.22}, "emptiest_Si_site_before_it_was_emptied": {"height_A": 1.13, "neighbours_A": {"Si": [2.26, 2.43, 2.61, 2.61, 2.98, 2.98], "Mo": [2.44, 2.56, 2.73, 2.73]}, "next_atom_beyond_those_A": 3.59, "Voronoi_volume_A3": 13.9}, "nearest_atom_to_that_site_now_A": 1.35, "Al_to_that_A": 4.58, "host_atoms_well_off_their_sites": 2, "over_the_lowest_form_eV": {"r²SCAN": 0.0}}, {"form": "B", "Al": {"height_A": 0.0, "neighbours_A": {"Mo": [2.71, 2.71], "Si": [2.78, 2.78, 2.78, 2.78]}, "next_atom_beyond_those_A": 3.11, "Voronoi_volume_A3": 18.8, "from_the_nearest_Si_site_A": 1.13, "Bader_charge_e": 1.33}, "emptiest_Si_site_before_it_was_emptied": {"height_A": 1.13, "neighbours_A": {"Si": [2.26, 2.43, 2.61, 2.61, 2.98, 2.98], "Mo": [2.44, 2.56, 2.73, 2.73]}, "next_atom_beyond_those_A": 3.59, "Voronoi_volume_A3": 13.9}, "nearest_atom_to_that_site_now_A": 1.14, "Al_to_that_A": 1.14, "over_the_lowest_form_eV": {"r²SCAN": 0.04}}, {"form": "C", "Al": {"height_A": 1.31, "neighbours_A": {"Si": [2.62, 2.62, 2.63, 2.65], "Mo": [2.67, 2.67, 2.68, 2.8, 2.8]}, "next_atom_beyond_those_A": 3.13, "Voronoi_volume_A3": 15.7, "from_the_nearest_Si_site_A": 0.15, "Bader_charge_e": 1.66}, "emptiest_Si_site_before_it_was_emptied": {"height_A": 1.13, "neighbours_A": {"Si": [2.26, 2.43, 2.61, 2.61, 2.98, 2.98], "Mo": [2.44, 2.56, 2.73, 2.73]}, "next_atom_beyond_those_A": 3.59, "Voronoi_volume_A3": 13.9}, "nearest_atom_to_that_site_now_A": 1.71, "Al_to_that_A": 2.47, "over_the_lowest_form_eV": {"r²SCAN": 0.29}}, {"form": "D", "Al": {"height_A": 1.14, "neighbours_A": {"Si": [2.3, 2.41, 2.61, 2.61, 2.92, 2.92], "Mo": [2.5, 2.58, 2.8, 2.8]}, "next_atom_beyond_those_A": 3.58, "Voronoi_volume_A3": 14.2, "from_the_nearest_Si_site_A": 0.02, "Bader_charge_e": 1.88}, "emptiest_Si_site_before_it_was_emptied": {"height_A": 1.13, "neighbours_A": {"Si": [2.26, 2.43, 2.61, 2.61, 2.98, 2.98], "Mo": [2.44, 2.56, 2.73, 2.73]}, "next_atom_beyond_those_A": 3.59, "Voronoi_volume_A3": 13.9}, "nearest_atom_to_that_site_now_A": 1.75, "Al_to_that_A": 5.08, "over_the_lowest_form_eV": {"r²SCAN": 0.57}}, {"form": "E", "Al": {"height_A": 1.16, "neighbours_A": {"Si": [2.31, 2.4, 2.62, 2.62, 2.91, 2.91], "Mo": [2.52, 2.58, 2.71, 2.71]}, "next_atom_beyond_those_A": 3.59, "Voronoi_volume_A3": 14.1, "from_the_nearest_Si_site_A": 0.03, "Bader_charge_e": 1.92}, "emptiest_Si_site_before_it_was_emptied": {"height_A": 1.13, "neighbours_A": {"Si": [2.26, 2.43, 2.61, 2.61, 2.98, 2.98], "Mo": [2.44, 2.56, 2.73, 2.73]}, "next_atom_beyond_those_A": 3.59, "Voronoi_volume_A3": 13.9}, "nearest_atom_to_that_site_now_A": 1.76, "Al_to_that_A": 5.07, "over_the_lowest_form_eV": {"r²SCAN": 0.68}}, {"form": "F", "Al": {"height_A": 0.0, "neighbours_A": {"Mo": [2.33, 2.33, 2.57, 2.57], "Si": [2.61, 2.76, 2.76, 3.0, 3.0, 3.01, 3.01]}, "next_atom_beyond_those_A": 3.63, "Voronoi_volume_A3": 14.2, "from_the_nearest_Si_site_A": 2.34, "Bader_charge_e": 1.6}, "emptiest_Si_site_before_it_was_emptied": {"height_A": 1.13, "neighbours_A": {"Si": [2.26, 2.43, 2.61, 2.61, 2.98, 2.98], "Mo": [2.44, 2.56, 2.73, 2.73]}, "next_atom_beyond_those_A": 3.59, "Voronoi_volume_A3": 13.9}, "nearest_atom_to_that_site_now_A": 1.26, "Al_to_that_A": 2.34, "host_atoms_well_off_their_sites": 2, "over_the_lowest_form_eV": {"r²SCAN": 1.28}}, {"form": "G", "Al": {"height_A": 1.33, "neighbours_A": {"Si": [2.56, 2.63, 2.63, 2.67, 2.71], "Mo": [2.66, 2.66, 2.67, 2.7, 2.8]}, "next_atom_beyond_those_A": 3.39, "Voronoi_volume_A3": 14.8, "from_the_nearest_Si_site_A": 0.03, "Bader_charge_e": 1.82}, "emptiest_Si_site_before_it_was_emptied": {"height_A": 2.75, "neighbours_A": {"Si": [2.59, 2.65, 2.65, 2.67, 2.73, 2.98, 2.98, 3.23, 3.23], "Mo": [2.59, 2.59, 2.63, 2.63, 2.75]}, "next_atom_beyond_those_A": 4.11, "Voronoi_volume_A3": 13.7}, "nearest_atom_to_that_site_now_A": 2.5, "Al_to_that_A": 5.23, "over_the_lowest_form_eV": {"r²SCAN": 1.53}}], "main_hops": [{"hop": 1, "between_forms": ["B", "E"], "atoms_that_move_A": [["Si", 2.59], ["Si", 2.53], ["Al", 1.16]], "Al_at_the_top": {"height_A": 0.83, "neighbours_A": {"Si": [2.48, 2.58, 2.61, 2.68], "Mo": [2.61, 2.62, 2.71, 2.74]}, "next_atom_beyond_those_A": 3.04, "Voronoi_volume_A3": 15.8, "Bader_charge_e": 1.76}, "top_over_its_two_ends_eV": {"r²SCAN": [1.7, 1.06]}, "top_over_the_lowest_form_eV": {"r²SCAN": 1.74}}, {"hop": 2, "between_forms": ["F", "D"], "atoms_that_move_A": [["Al", 2.33], ["Si", 1.31]], "Al_at_the_top": {"height_A": 1.15, "neighbours_A": {"Si": [2.21, 2.42, 2.53, 2.66], "Mo": [2.38, 2.56, 2.71]}, "next_atom_beyond_those_A": 3.03, "Voronoi_volume_A3": 14.3, "Bader_charge_e": 1.85}, "top_over_its_two_ends_eV": {"r²SCAN": [1.07, 1.78]}, "top_over_the_lowest_form_eV": {"r²SCAN": 2.35}}, {"hop": 3, "between_forms": ["C", "G"], "atoms_that_move_A": [["Si", 2.54], ["Si", 2.49]], "Si_at_the_top": {"height_A": 1.18, "neighbours_A": {"Si": [2.28, 2.39, 2.8], "Mo": [2.47, 2.54, 2.67], "Al": [2.71]}, "next_atom_beyond_those_A": 2.95, "Voronoi_volume_A3": 15.4, "Bader_charge_e": -0.31}, "top_over_its_two_ends_eV": {"r²SCAN": [2.14, 0.91]}, "top_over_the_lowest_form_eV": {"r²SCAN": 2.44}}], "lowest_route_along_[1-10]": {"hops_in_a_repeat": 8, "repeat_A": {"[1-10]": 4.53, "[11-1]": 0.0}, "highest_hop": 1, "migration_barrier_eV": {"r²SCAN": 1.74, "PBEsol": 1.96, "RPBE": 1.75}}, "lowest_route_along_[11-1]": {"hops_in_a_repeat": 13, "repeat_A": {"[1-10]": 0.0, "[11-1]": 4.52}, "highest_hop": 3, "migration_barrier_eV": {"r²SCAN": 2.44, "PBEsol": 2.84, "RPBE": 2.47}}}], "result": {"in the perfect crystal": {"migration_barrier_eV": {"r²SCAN": 0.6, "PBEsol": 0.62, "RPBE": 0.56}}, "along [1-10]": {"migration_barrier_eV": {"r²SCAN": 1.74, "PBEsol": 1.96, "RPBE": 1.75}}, "along [11-1]": {"migration_barrier_eV": {"r²SCAN": 2.44, "PBEsol": 2.84, "RPBE": 2.47}}, "segregation_energy_eV_negative_if_bound": {"r²SCAN": -1.8, "PBEsol": -2.14, "RPBE": -1.82}, "easiest_top_over_the_lowest_state_in_the_perfect_crystal_eV": {"r²SCAN": -0.06, "PBEsol": -0.19, "RPBE": -0.07}, "easiest_direction_less_the_perfect_crystal_eV": {"r²SCAN": 1.14, "PBEsol": 1.34, "RPBE": 1.19}, "agreement": "The methods agree on the sign. In r²SCAN, PBEsol and RPBE the migration barrier is higher along the boundary. They span 0.20 eV, or 15% of the largest.", "with_the_segregation_energy_counted": {"about": "That difference plus the segregation energy is the change in the activation energy of the flux that this defect carries, while it's dilute and in equilibrium with the perfect crystal. A strongly bound one soon fills its sites, and then gains less. Another defect may carry more.", "easiest_direction_less_the_perfect_crystal_eV": {"r²SCAN": -0.66, "PBEsol": -0.8, "RPBE": -0.62}, "agreement": "The methods agree on the sign. In r²SCAN, PBEsol and RPBE that flux has a lower activation energy along the boundary. They span 0.18 eV, or 23% of the largest."}, "log10_rates": {"about": "The common logarithm of (kT/h) exp(−E/kT), per second, with that migration barrier as E. The prefactor is assumed, and entropies and correlation are left out, so it may be off by a few powers of ten. It's for a defect that is already there.", "at_100_C": {"easiest direction": {"r²SCAN": -10.6, "PBEsol": -13.6, "RPBE": -10.7, "spread": 3.0}, "perfect crystal": {"r²SCAN": 4.8, "PBEsol": 4.5, "RPBE": 5.3, "spread": 0.8}}, "at_400_C": {"easiest direction": {"r²SCAN": 0.1, "PBEsol": -1.5, "RPBE": 0.0, "spread": 1.6}, "perfect crystal": {"r²SCAN": 8.7, "PBEsol": 8.5, "RPBE": 9.0, "spread": 0.5}}}}, "structures": {"of": "Al in place of Si, with one Si vacancy, at the boundary, relaxed in r²SCAN", "cell_A": [[9.056, 0.0, 0.0], [4.528, 9.0347, 0.0], [0.0, 0.0, 28.2001]], "boundary_at_z_A": 14.1, "symbols": "Mo Mo Mo Mo Si Si Si Si Si Si Si Si Si Si Si Si Si Si Si Si Mo Mo Mo Mo Mo Mo Mo Mo Mo Mo Mo Mo Mo Mo Mo Mo Mo Mo Mo Mo Mo Mo Mo Mo Mo Mo Mo Mo Mo Mo Mo Mo Mo Mo Mo Mo Mo Mo Mo Mo Mo Mo Mo Mo Mo Mo Mo Mo Mo Mo Mo Mo Si Si Si Si Si Si Si Si Si Si Si Si Si Si Si Si Si Si Si Si Si Si Si Si Si Si Si Si Si Si Si Si Si Si Si Si Si Si Si Si Si Si Si Si Si Si Si Si Si Si Si Si Si Si Si Si Si Si Si Si Si Si Si Si Si Si Si Si Si Si Si Si Si Si Si Si Si Si Si Si Si Si Si Si Si Si Si Si Si Si Si Si Si Si Al", "lowest_form_A": [[1.13, 0.52, 0.0], [5.66, 0.52, 0.0], [5.66, 5.03, 0.0], [10.19, 5.03, 0.0], [3.4, 4.01, 1.13], [1.13, 2.73, 1.34], [1.13, 2.73, 26.86], [3.4, 4.01, 27.07], [7.92, 4.01, 1.13], [5.66, 2.73, 1.34], [5.66, 2.73, 26.86], [7.92, 4.01, 27.07], [7.92, 8.53, 1.13], [5.66, 7.25, 1.34], [5.66, 7.25, 26.86], [7.92, 8.53, 27.07], [12.45, 8.53, 1.13], [10.19, 7.25, 1.34], [10.19, 7.25, 26.86], [12.45, 8.53, 27.07], [3.4, 1.69, 2.21], [1.13, 2.82, 4.11], [3.4, 3.95, 6.12], [1.13, 0.56, 8.03], [3.4, 1.68, 10.04], [1.13, 2.78, 11.89], [3.25, 3.87, 14.1], [1.13, 2.78, 16.31], [3.4, 1.68, 18.16], [1.13, 0.56, 20.17], [3.4, 3.95, 22.08], [1.13, 2.82, 24.09], [3.4, 1.69, 25.99], [7.92, 1.69, 2.21], [5.66, 2.82, 4.12], [7.92, 3.95, 6.12], [5.66, 0.56, 8.07], [7.92, 1.68, 10.04], [5.66, 2.81, 12.0], [8.06, 3.87, 14.1], [5.66, 2.81, 16.2], [7.92, 1.68, 18.16], [5.66, 0.56, 20.13], [7.92, 3.95, 22.08], [5.66, 2.82, 24.08], [7.92, 1.69, 25.99], [7.92, 6.21, 2.21], [5.66, 7.34, 4.11], [7.92, 8.47, 6.12], [5.66, 5.07, 8.06], [7.92, 6.2, 10.04], [5.66, 7.37, 11.87], [7.72, 8.39, 14.1], [5.66, 7.37, 16.33], [7.92, 6.2, 18.16], [5.66, 5.07, 20.13], [7.92, 8.47, 22.08], [5.66, 7.34, 24.09], [7.92, 6.21, 25.99], [12.45, 6.21, 2.21], [10.19, 7.34, 4.11], [12.45, 8.47, 6.12], [10.19, 5.08, 8.04], [12.46, 6.2, 10.04], [10.19, 7.29, 11.96], [12.66, 8.4, 14.1], [10.19, 7.28, 16.24], [12.46, 6.2, 18.16], [10.19, 5.08, 20.16], [12.45, 8.47, 22.08], [10.19, 7.34, 24.09], [12.45, 6.21, 25.99], [1.13, 0.56, 2.76], [3.4, 3.95, 3.57], [3.4, 1.7, 4.77], [1.13, 0.55, 5.44], [1.13, 2.83, 6.74], [3.4, 1.68, 7.44], [3.4, 3.96, 8.75], [1.13, 2.81, 9.38], [1.13, 0.54, 10.56], [3.41, 3.93, 11.43], [1.13, 0.51, 12.96], [1.13, 0.51, 15.24], [3.44, 1.67, 15.42], [3.41, 3.93, 16.77], [1.13, 0.54, 17.64], [1.13, 2.81, 18.82], [3.4, 3.95, 19.45], [3.4, 1.68, 20.76], [1.13, 2.83, 21.46], [1.13, 0.55, 22.76], [3.4, 1.7, 23.43], [3.4, 3.95, 24.63], [1.13, 0.56, 25.44], [5.66, 0.56, 2.77], [7.92, 3.95, 3.57], [7.92, 1.7, 4.77], [5.66, 0.55, 5.46], [5.66, 2.82, 6.75], [7.92, 1.68, 7.44], [7.91, 3.96, 8.75], [5.66, 2.8, 9.44], [5.66, 0.59, 10.84], [7.9, 3.93, 11.43], [7.87, 1.67, 12.78], [3.44, 1.67, 12.78], [5.66, 4.28, 14.1], [7.87, 1.67, 15.42], [7.9, 3.93, 16.77], [5.66, 0.59, 17.36], [5.66, 2.8, 18.76], [7.91, 3.95, 19.45], [7.92, 1.68, 20.76], [5.66, 2.82, 21.45], [5.66, 0.55, 22.74], [7.92, 1.7, 23.43], [7.92, 3.95, 24.63], [5.66, 0.56, 25.43], [5.66, 5.08, 2.77], [7.92, 8.47, 3.57], [7.92, 6.22, 4.77], [5.66, 5.07, 5.45], [5.66, 7.34, 6.73], [7.92, 6.2, 7.44], [7.94, 8.48, 8.76], [5.66, 7.29, 9.34], [5.66, 5.05, 10.74], [7.96, 8.47, 11.44], [7.95, 6.2, 12.73], [5.66, 6.64, 14.1], [7.95, 6.2, 15.47], [7.96, 8.47, 16.76], [5.66, 5.05, 17.46], [5.66, 7.29, 18.86], [7.94, 8.48, 19.44], [7.92, 6.2, 20.76], [5.66, 7.34, 21.47], [5.66, 5.07, 22.75], [7.92, 6.22, 23.43], [7.92, 8.47, 24.63], [5.66, 5.08, 25.43], [10.19, 5.08, 2.77], [12.45, 8.47, 3.57], [12.45, 6.22, 4.77], [10.19, 5.07, 5.44], [10.19, 7.35, 6.75], [12.45, 6.2, 7.44], [12.44, 8.48, 8.76], [10.19, 7.35, 9.44], [10.19, 5.08, 10.59], [12.42, 8.47, 11.44], [12.42, 6.2, 12.73], [10.19, 4.96, 12.97], [10.19, 4.96, 15.23], [12.42, 6.2, 15.47], [12.42, 8.47, 16.76], [10.19, 5.08, 17.61], [10.19, 7.35, 18.76], [12.44, 8.48, 19.44], [12.45, 6.2, 20.76], [10.19, 7.35, 21.45], [10.19, 5.07, 22.76], [12.45, 6.22, 23.43], [12.45, 8.47, 24.63], [10.19, 5.08, 25.43], [5.66, 0.58, 14.11]], "top_of_the_easiest_route_A": [[1.13, 0.52, 0.0], [5.66, 0.52, 0.0], [5.66, 5.03, 0.0], [10.19, 5.03, 0.0], [3.4, 4.01, 1.13], [1.13, 2.73, 1.34], [1.13, 2.73, 26.86], [3.4, 4.01, 27.07], [7.92, 4.01, 1.13], [5.66, 2.73, 1.34], [5.66, 2.73, 26.86], [7.92, 4.01, 27.07], [7.92, 8.53, 1.13], [5.66, 7.25, 1.34], [5.66, 7.25, 26.86], [7.92, 8.53, 27.07], [12.45, 8.53, 1.13], [10.19, 7.25, 1.34], [10.19, 7.25, 26.86], [12.45, 8.53, 27.07], [3.4, 1.69, 2.2], [1.13, 2.81, 4.1], [3.4, 3.93, 6.1], [1.13, 0.54, 8.04], [3.4, 1.66, 10.01], [1.14, 2.8, 11.9], [3.39, 3.96, 14.1], [1.18, 2.86, 16.33], [3.4, 1.71, 18.2], [1.13, 0.57, 20.17], [3.39, 3.96, 22.1], [1.13, 2.83, 24.1], [3.4, 1.7, 26.0], [7.92, 1.69, 2.2], [5.66, 2.81, 4.1], [7.92, 3.93, 6.1], [5.66, 0.54, 8.03], [7.92, 1.66, 10.01], [5.66, 2.76, 11.93], [7.9, 3.96, 14.07], [5.59, 2.9, 16.34], [7.92, 1.69, 18.16], [5.66, 0.57, 20.16], [7.92, 3.96, 22.1], [5.66, 2.83, 24.1], [7.92, 1.7, 26.0], [7.92, 6.21, 2.2], [5.66, 7.33, 4.1], [7.92, 8.45, 6.1], [5.66, 5.05, 8.02], [7.93, 6.17, 10.0], [5.66, 7.24, 11.89], [7.99, 8.41, 14.04], [5.62, 7.37, 16.26], [7.91, 6.22, 18.17], [5.66, 5.1, 20.18], [7.92, 8.48, 22.1], [5.66, 7.35, 24.1], [7.92, 6.21, 25.99], [12.45, 6.21, 2.2], [10.19, 7.33, 4.1], [12.45, 8.45, 6.1], [10.19, 5.05, 8.02], [12.45, 6.17, 10.0], [10.19, 7.28, 11.92], [12.41, 8.39, 14.04], [10.19, 7.31, 16.28], [12.45, 6.22, 18.21], [10.18, 5.1, 20.18], [12.45, 8.48, 22.1], [10.19, 7.35, 24.1], [12.45, 6.21, 26.0], [1.13, 0.55, 2.76], [3.4, 3.95, 3.56], [3.4, 1.69, 4.76], [1.13, 0.54, 5.44], [1.13, 2.81, 6.72], [3.4, 1.66, 7.42], [3.4, 3.93, 8.71], [1.13, 2.77, 9.38], [1.13, 0.53, 10.67], [3.4, 3.9, 11.38], [3.4, 1.7, 12.82], [3.39, 1.71, 15.41], [3.38, 3.97, 16.83], [1.25, 0.56, 17.62], [1.12, 2.83, 18.83], [3.4, 3.97, 19.5], [3.4, 1.69, 20.79], [1.13, 2.84, 21.48], [1.13, 0.56, 22.77], [3.4, 1.71, 23.44], [3.4, 3.96, 24.64], [1.13, 0.56, 25.44], [5.66, 0.55, 2.76], [7.92, 3.95, 3.56], [7.92, 1.69, 4.76], [5.66, 0.54, 5.44], [5.66, 2.81, 6.73], [7.92, 1.66, 7.42], [7.92, 3.93, 8.71], [5.66, 2.77, 9.39], [5.67, 0.52, 10.67], [7.92, 3.91, 11.38], [7.94, 1.7, 12.74], [5.6, 0.37, 13.25], [6.78, 1.12, 15.33], [9.26, 0.8, 15.52], [7.92, 3.92, 16.76], [5.59, 0.58, 17.5], [5.68, 2.83, 18.83], [7.92, 3.98, 19.46], [7.92, 1.7, 20.76], [5.66, 2.84, 21.48], [5.66, 0.56, 22.76], [7.92, 1.71, 23.44], [7.92, 3.96, 24.63], [5.66, 0.56, 25.44], [5.66, 5.07, 2.76], [7.92, 8.46, 3.56], [7.92, 6.2, 4.76], [5.66, 5.05, 5.43], [5.66, 7.33, 6.73], [7.92, 6.18, 7.42], [7.93, 8.45, 8.74], [5.66, 7.31, 9.38], [5.66, 5.04, 10.57], [7.91, 8.44, 11.42], [7.92, 6.23, 12.79], [5.66, 4.95, 12.97], [5.65, 5.04, 15.22], [7.91, 6.29, 15.43], [7.94, 8.51, 16.66], [5.66, 5.12, 17.62], [5.66, 7.35, 18.81], [7.93, 8.49, 19.45], [7.92, 6.22, 20.78], [5.66, 7.36, 21.47], [5.66, 5.08, 22.77], [7.92, 6.22, 23.44], [7.92, 8.48, 24.63], [5.66, 5.08, 25.44], [10.19, 5.07, 2.76], [12.45, 8.46, 3.56], [12.45, 6.2, 4.76], [10.19, 5.05, 5.43], [10.19, 7.33, 6.73], [12.45, 6.18, 7.41], [12.45, 8.45, 8.73], [10.19, 7.31, 9.38], [10.19, 5.04, 10.56], [12.47, 8.44, 11.41], [12.45, 6.22, 12.73], [10.17, 4.96, 12.97], [10.15, 5.0, 15.22], [12.42, 6.26, 15.41], [12.38, 8.38, 16.91], [10.17, 5.11, 17.62], [10.17, 7.35, 18.81], [12.45, 8.49, 19.49], [12.45, 6.22, 20.79], [10.18, 7.36, 21.47], [10.18, 5.08, 22.77], [12.45, 6.23, 23.44], [12.45, 8.48, 24.64], [10.19, 5.08, 25.44], [1.19, 0.43, 13.27]]}, "run_times": ["search for forms and paths on the learned potential PET-MAD, 2 runs (167 atoms): 63 to 1,563 s each on 16 vCPUs (AMD EPYC 9755, Intel Xeon).", "force constants on the learned potential PET-MAD, from which DFT's optimiser starts, 15 runs (167 atoms): 47 to 331 s each on 8 vCPUs (AMD EPYC, AMD EPYC 9755, Intel Xeon).", "r²SCAN relaxations of forms, paths and saddles in the DFT code, 21 runs (167 atoms): 12 to 182 s each on one H100.", "search for forms and paths on the learned potential PET-MAD, 22 runs (80 to 167 atoms): 2 to 1,271 s each on 8 vCPUs (AMD EPYC, AMD EPYC 9755, Intel Xeon).", "r²SCAN single point, with a search for lower electronic states, in the DFT code, 10 runs (167 atoms): 44 to 85 s each on one H100.", "PBEsol stresses of the perfect crystal, for its lattice, in the DFT code (3 atoms): 20 s on 16 vCPUs (AMD EPYC).", "PBEsol single point, with a search for lower electronic states, in the DFT code, 4 runs (167 atoms): 19 to 25 s each on one H100.", "RPBE stresses of the perfect crystal, for its lattice, in the DFT code (3 atoms): 19 s on 16 vCPUs (AMD EPYC).", "RPBE single point, with a search for lower electronic states, in the DFT code, 4 runs (167 atoms): 21 to 23 s each on one H100.", "r²SCAN single point, with a search for lower electronic states, in the DFT code (168 atoms): 41 s on one H200.", "PBEsol single point, with a search for lower electronic states, in the DFT code (168 atoms): 19 s on one H200.", "RPBE single point, with a search for lower electronic states, in the DFT code (168 atoms): 21 s on one H200.", "r²SCAN relaxations of forms, paths and saddles in the DFT code, 6 runs (80 atoms): 116 to 565 s each on 8 vCPUs (AMD EPYC 9755, Intel Xeon).", "r²SCAN single point, with a search for lower electronic states, in the DFT code, 7 runs (80 to 81 atoms): 231 to 701 s each on 8 vCPUs (AMD EPYC, AMD EPYC 9755, Intel Xeon).", "PBEsol single point, with a search for lower electronic states, in the DFT code, 4 runs (80 to 81 atoms): 78 to 140 s each on 8 vCPUs (AMD EPYC, AMD EPYC 9755, Intel Xeon, Intel Xeon 6975P-C).", "RPBE single point, with a search for lower electronic states, in the DFT code, 4 runs (80 to 81 atoms): 99 to 299 s each on 8 vCPUs (AMD EPYC, AMD EPYC 9755, Intel Xeon)."]}